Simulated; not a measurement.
{"series": "Adsorption of AlCl3 on NHx-ended silicon nitride, beyond DFT", "what_changes": "its form and face", "about": "These values are gathered from the members' own records, and the series may have further members that aren't given here. A pair of members is compared in the methods that have both. The methods disagree on it if two put it in opposite orders, each by more than any stated margin, and it's otherwise too close to tell if one is within that margin. Signs are counted likewise. A percentage is null where the mean size is within the margin. Agreement between methods doesn't show that they're right.", "quantities": [{"quantity": "adsorption energy, in eV", "methods_and_checks": ["Plane-wave PAW DFT, with one adsorbate in a periodic slab's cell. A learned potential proposed the poses, r²SCAN+rVV10 relaxed the best, and the other functionals took its lowest structure, which they relaxed again on metals and left as it was elsewhere, so another form may be lower in them. Each value is for the lowest structure found in which the adsorbate stays whole, counted from the clean slab and the free adsorbate, and is negative for binding. A member that reacted in every start, or in effect in its lowest structure, is missing. Reactions weren't searched for and no barrier was calculated, so a member with no remark on a lower product may be only metastable too. Members can also differ in their cell, as each one's coverage shows, and unlike surfaces in their slab's thickness and in how fully they're ended. The methods beyond DFT are single points on r²SCAN+rVV10's structures. The RPA takes the whole slab and PBEsol's orbitals, and rSE adds renormalised single excitations. A CCSD(T)-corrected value is RPA+rSE's on the slab, or failing that r²SCAN+rVV10's, plus CCSD(T)'s difference from it on a capped cluster."], "members": [{"member": "β-Si₃N₄(0001) with 6.0 NH₂ and 6.0 NH per nm²", "note": "0.7 per nm²; Al bonded to the surface's N at 1.92 Å; counted from the monomer, though its vapour can be largely dimers; in r²SCAN+rVV10 its class is unchecked against measurements; in CCSD(T) its class is unchecked against measurements", "CCSD(T)-corrected": -2.3, "RPA+rSE": -2.27, "RPA": -2.17, "r²SCAN+rVV10": -2.4, "rev-vdW-DF2": -2.18, "RPBE-D3": -2.24, "HSE06-D3": -2.56, "ωB97M-V": -2.38}, {"member": "β-Si₃N₄(10-10) with 4.5 NH₂ and 4.5 NH per nm²", "note": "0.8 per nm²; Al bonded to the surface's N at 2.02 Å, hydrogen-bonded; counted from the monomer, though its vapour can be largely dimers; in r²SCAN+rVV10 its class is unchecked against measurements; in CCSD(T) its class is unchecked against measurements", "CCSD(T)-corrected": -2.57, "RPA+rSE": -2.57, "RPA": -2.43, "r²SCAN+rVV10": -2.69, "rev-vdW-DF2": -2.48, "RPBE-D3": -2.42, "HSE06-D3": -2.89, "ωB97M-V": -2.75}, {"member": "amorphous Si₃N₄ with 4.3 NH₂ and 4.3 NH per nm²", "note": "0.9 per nm²; Al bonded to the surface's N at 1.91 Å, hydrogen-bonded; counted from a metastable form of the clean slab; counted from the monomer, though its vapour can be largely dimers; in r²SCAN+rVV10 its class is unchecked against measurements; in CCSD(T) its class is unchecked against measurements", "CCSD(T)-corrected": -2.46, "RPA+rSE": -2.43, "RPA": -2.32, "r²SCAN+rVV10": -2.53, "rev-vdW-DF2": -2.34, "RPBE-D3": -2.34, "HSE06-D3": -2.73, "ωB97M-V": -2.56}], "agreement": {"margin": 0.05, "all methods": {"on_each_member's_sign": {"agree": 3, "disagree": 0}, "on_each_pair's_order": {"agree": 3, "disagree": 0}}, "RPA+rSE against CCSD(T)-corrected": {"on_each_member's_sign": {"agree": 3, "disagree": 0}, "on_each_pair's_order": {"agree": 3, "disagree": 0}, "mean_difference": 0.02, "mean_absolute_difference_as_percent_of_the_mean_size": 0.8, "mean_absolute_difference_in_changes_between_members_as_percent_of_their_mean_size": 11.1}, "RPA against CCSD(T)-corrected": {"on_each_member's_sign": {"agree": 3, "disagree": 0}, "on_each_pair's_order": {"agree": 3, "disagree": 0}, "mean_difference": 0.137, "mean_absolute_difference_as_percent_of_the_mean_size": 5.6, "mean_absolute_difference_in_changes_between_members_as_percent_of_their_mean_size": 3.7}, "r²SCAN+rVV10 against CCSD(T)-corrected": {"on_each_member's_sign": {"agree": 3, "disagree": 0}, "on_each_pair's_order": {"agree": 3, "disagree": 0}, "mean_difference": -0.0967, "mean_absolute_difference_as_percent_of_the_mean_size": 4.0, "mean_absolute_difference_in_changes_between_members_as_percent_of_their_mean_size": 18.5}, "rev-vdW-DF2 against CCSD(T)-corrected": {"on_each_member's_sign": {"agree": 3, "disagree": 0}, "on_each_pair's_order": {"agree": 3, "disagree": 0}, "mean_difference": 0.11, "mean_absolute_difference_as_percent_of_the_mean_size": 4.5, "mean_absolute_difference_in_changes_between_members_as_percent_of_their_mean_size": 11.1}, "RPBE-D3 against CCSD(T)-corrected": {"on_each_member's_sign": {"agree": 3, "disagree": 0}, "on_each_pair's_order": {"agree": 3, "disagree": 0}, "mean_difference": 0.11, "mean_absolute_difference_as_percent_of_the_mean_size": 4.5, "mean_absolute_difference_in_changes_between_members_as_percent_of_their_mean_size": 33.3}, "HSE06-D3 against CCSD(T)-corrected": {"on_each_member's_sign": {"agree": 3, "disagree": 0}, "on_each_pair's_order": {"agree": 3, "disagree": 0}, "mean_difference": -0.283, "mean_absolute_difference_as_percent_of_the_mean_size": 11.6, "mean_absolute_difference_in_changes_between_members_as_percent_of_their_mean_size": 22.2}, "ωB97M-V against CCSD(T)-corrected": {"on_each_member's_sign": {"agree": 3, "disagree": 0}, "on_each_pair's_order": {"agree": 3, "disagree": 0}, "mean_difference": -0.12, "mean_absolute_difference_as_percent_of_the_mean_size": 4.9, "mean_absolute_difference_in_changes_between_members_as_percent_of_their_mean_size": 37.0}}}]}